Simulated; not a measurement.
{"material": "I-42d CdSnAs₂(101) on Fm-3m SnTe(110)", "family": "junctions of semiconductors and insulators", "design": {"substrate": "SnTe", "film": "CdSnAs2", "fit": 1}, "method": "One abrupt interface between two stoichiometric slabs in vacuum, at 0 K, with the film strained to the substrate. Indices are on the axes of each space group's standard setting. Each crystal was relaxed beforehand in r²SCAN+rVV10 in VASP. The learned potential PET-MAD ranked its faces and endings, and with D3 chose the arrangement, and but for magnetic metals and some other magnets set the film's thinning and inner displacements and each slab's far face, which DFT holds as they are. r²SCAN+rVV10 in our DFT code (PAW, 480 eV, dipole correction) relaxed up to 6 Å on each side of the interface, and the same atoms of each slab alone, for up to three pairs of endings. The values are those of the pair with the highest work of separation less the cost of its two cuts, which is the potential's less what the bare slabs gain in DFT. Band edges are those of the unstrained bulk crystals in HSE06, plus any spin–orbit shift, lined up by the atoms' potentials in each slab's middle, and followed to the interface along any field there. The spin–orbit shifts of SnTe and CdSnAs₂ are HSE06's own, on that build. They're how far the whole zone's edges move, against the mean potential, when the coupling is turned on.", "check_against_measurements": {"summary": "The valence offsets were compared with published measurements on 103 pairs, whatever face was measured, and the conduction offsets on 40, many of them derived from measured gaps. They were 0.91 and 0.93 eV off (root mean square). Half of the valence offsets were within 0.38 eV, but 19 missed by over 1 eV, and the worst by 3.9 eV. Sorted afterwards, those with a face that is said to be made neutral by a partly filled plane, or with a warning of a field, did no better than predicting no change, and those with a gap of over 6 eV were about 1.2 eV off. The work and the dipole are unchecked. About a fifth of the library was added after this comparison: most of its magnets, ordered alloys and semimetals, every crystal of over 24 atoms, and those with Pr, Nd or a noble gas.", "properties": {"valence offset": {"bar": "missed, with a mean error in a change of 0.92 eV, against a bar of 0.35 and 1.76 for predicting no change", "least_change_taken_as_resolved": "0.95 eV"}, "conduction offset": {"bar": "missed, with a mean error in a change of 0.70 eV, against a bar of 0.35 and 1.42 for predicting no change", "least_change_taken_as_resolved": "0.95 eV"}}}, "known_limit": "Our DFT code often warns that a k-mesh, which is shifted off Γ, lacks the crystal's symmetry. For 107 bulk crystals with that warning, the HSE06 gaps were within 0.1 eV of VASP's. Its effect on the slabs is untested.", "warnings": ["Nothing tests how far the two crystals would react in time, or whether this interface could be grown. Other faces, endings or oxygen contents can give very different values."], "caution": "Some of these results are doubtful; see the notes after them.", "substrate": {"formula": "SnTe", "space_group": "Fm-3m", "lattice_lengths_A": [6.337, 6.337, 6.337], "face": "(110)", "cells_in_the_ending": 1, "outer_planes_before_relaxing": "SnTe, SnTe at 2.2 Å", "on_the_relaxed_bare_face": "each element's outermost atom lies at a depth of 0.0 Å for Te and 0.2 Å for Sn", "hse06_gap_eV": null, "r2scan_rvv10_gap_without_spin_orbit_coupling_eV": 0.06, "spin_orbit_coupling_included": true, "bare_ionisation_energy_eV": null, "bare_electron_affinity_eV": null}, "film": {"formula": "CdSnAs2", "space_group": "I-42d", "lattice_lengths_A": [6.121, 6.121, 11.989], "face": "(101)", "cells_in_the_ending": 2, "outer_planes_before_relaxing": "Cd, As at 0.7 Å, Cd at 1.4 Å, As₂ at 2.1 Å", "on_the_relaxed_bare_face": "each element's outermost atom lies at a depth of 0.0 Å for As, 0.6 Å for Cd and 2.2 Å for Sn", "note": "The lattice lengths are the unstrained crystal's, and the bare levels the strained film's.", "hse06_gap_eV": 0.18, "r2scan_rvv10_gap_without_spin_orbit_coupling_eV": 0.05, "spin_orbit_coupling_included": true, "bare_ionisation_energy_eV": 4.99, "bare_electron_affinity_eV": 4.82}, "fit": "2 cells of CdSnAs₂(101) on 3 of SnTe(110), with [010] along [001], in 85.2 Å² and 140 atoms; the film is strained by +3.5% and −0.1% in the plane and −1.7% along its normal", "values": {"valence_offset_eV": null, "conduction_offset_eV": null, "work_of_separation_J_per_m2": 0.49, "shortest_distance_across_A": 2.85, "interface_dipole_eV": 0.22, "alignment": null}, "standard_errors": {"valence_offset_eV": null, "conduction_offset_eV": null, "interface_dipole_eV": 0.2}, "definitions": {"valence_offset_eV": "The film's valence edge less the substrate's.", "conduction_offset_eV": "The film's conduction edge less the substrate's.", "work_of_separation_J_per_m2": "The energy to part the interface into two relaxed slabs, with the film still strained.", "shortest_distance_across_A": "The shortest distance between an atom of the substrate and one of the film.", "interface_dipole_eV": "How far joining raises the film's levels against the substrate's, from where a common vacuum level puts them.", "standard_errors": "Rough allowances for tied endings, a field in a slab, charge in r²SCAN's bands or a semimetal's gap on the k-mesh. They aren't statistical, and leave out the method's own error."}, "search": ["the learned potential PET-MAD, with D3's dispersion, relaxed 32 placings, and has a work of separation of 0.48 J/m² for this one", "SnTe ends, before relaxing and in one cell of its face, in SnTe, SnTe at 2.2 Å", "CdSnAs₂(101) is made neutral by a partly filled outer plane, and ends, before relaxing and in 2 cells of its face, in Cd, As at 0.7 Å, Cd at 1.4 Å, As₂ at 2.1 Å"], "other_endings": [], "bonding": "shortest distance across 2.85 Å (As–Sn, the film's atom first); contacts within 1.17 times their covalent radii and 0.7 Å of both atoms' shortest: As–Sn 2.3 per nm² at 2.85–2.88 Å, Cd–Te 2.3 per nm² at 2.90–2.98 Å, Sn–Te 1.2 per nm² at 3.03 Å", "structure": {"cell_A": [[0.0, 6.337, 0.0], [-13.443, 0.0, 0.0], [0.0, 0.0, 64.0]], "symbols": "Sn Te Sn Te Sn Te Sn Te Sn Te Sn Te Sn Te Sn Te Sn Te Sn Te Sn Te Sn Te Sn Te Sn Te Sn Te Sn Te Sn Te Sn Te Sn Te Sn Te Sn Te Sn Te Sn Te Sn Te Sn Te Sn Te Sn Te Sn Te Sn Te Sn Te Cd As Cd As As Sn Sn As As Sn Sn As As Cd Cd As As Cd Cd As As Sn Sn As As Sn Sn As As Cd Cd As As Cd Cd As As Sn Sn As As Sn Sn As As Cd Cd As As Cd Cd As As Sn Sn As As Sn Sn As As Cd Cd As As Cd Cd As As Sn Sn As As Sn Sn As As Cd As Cd", "substrate_atoms": 60, "positions_from_the_learned_potential_A": [[-6.72, 3.33, 7.64], [-6.73, 6.26, 7.54], [-8.96, 6.33, 9.58], [-4.48, 3.12, 9.65], [-6.72, 3.17, 12.03], [-6.72, 0.0, 12.03], [-8.96, 6.34, 14.27], [-8.96, 3.17, 14.27], [-6.72, 3.17, 16.51], [-6.72, 0.0, 16.51], [-8.96, 0.0, 18.75], [-8.96, 3.17, 18.75], [-6.72, 3.17, 20.99], [-6.72, 6.34, 20.99], [-8.98, 0.0, 23.27], [-8.93, 3.17, 23.16], [-6.81, 3.19, 25.72], [-6.79, 0.01, 25.54], [-8.93, 0.12, 27.68], [-8.99, 3.1, 27.8], [-2.24, 3.33, 7.64], [-2.24, 6.26, 7.54], [-4.48, 6.33, 9.58], [-0.0, 3.12, 9.65], [-2.24, 3.17, 12.03], [-2.24, 0.0, 12.03], [-4.48, 6.34, 14.27], [-4.48, 3.17, 14.27], [-2.24, 3.17, 16.51], [-2.24, 0.0, 16.51], [-4.48, 0.0, 18.75], [-4.48, 3.17, 18.75], [-2.24, 3.17, 20.99], [-2.24, 6.34, 20.99], [-4.52, 0.04, 23.12], [-4.55, 3.16, 23.12], [-2.29, 3.19, 25.43], [-2.27, 0.08, 25.55], [-4.41, 6.26, 27.7], [-4.44, 3.29, 27.7], [-11.2, 3.33, 7.64], [-11.21, 6.26, 7.54], [-13.44, 6.33, 9.58], [-8.96, 3.12, 9.65], [-11.2, 3.17, 12.03], [-11.2, 0.0, 12.03], [0.0, 6.34, 14.27], [0.0, 3.17, 14.27], [-11.2, 3.17, 16.51], [-11.2, 0.0, 16.51], [0.0, 0.0, 18.75], [0.0, 3.17, 18.75], [-11.2, 3.17, 20.99], [-11.2, 6.34, 20.99], [-13.39, 0.03, 23.16], [-0.0, 3.15, 23.16], [-11.04, 3.19, 25.57], [-11.08, 0.01, 25.51], [-0.18, 6.27, 27.69], [-0.05, 3.31, 27.34], [-10.63, 5.44, 55.9], [-9.09, 3.54, 56.46], [-7.33, 4.98, 55.12], [-5.01, 3.72, 55.04], [-12.11, 0.93, 54.92], [-3.26, 5.15, 53.78], [-9.95, 2.34, 54.3], [-7.9, 0.76, 53.63], [-1.01, 3.91, 53.9], [-5.84, 2.25, 53.0], [-12.58, 5.53, 52.97], [-3.74, 0.82, 52.24], [-10.57, 3.93, 52.27], [-1.64, 2.45, 51.71], [-8.51, 5.48, 51.6], [-6.48, 3.85, 50.99], [-13.21, 0.72, 50.94], [-4.48, 5.48, 50.3], [-11.21, 2.31, 50.3], [-2.44, 3.92, 49.6], [-9.16, 0.75, 49.6], [-0.41, 5.48, 48.96], [-7.13, 2.31, 48.96], [-5.09, 0.77, 48.29], [-11.81, 3.94, 48.29], [-3.07, 2.32, 47.62], [-9.79, 5.49, 47.62], [-1.05, 0.73, 46.97], [-7.77, 3.9, 46.97], [-12.47, 2.33, 46.28], [-5.75, 5.5, 46.28], [-3.74, 3.88, 45.61], [-10.46, 0.71, 45.61], [-1.7, 5.48, 44.94], [-8.43, 2.31, 44.94], [-13.1, 3.92, 44.25], [-6.38, 0.75, 44.25], [-11.07, 5.48, 43.6], [-4.35, 2.31, 43.6], [-2.31, 0.77, 42.93], [-9.03, 3.94, 42.93], [-0.29, 2.32, 42.26], [-7.01, 5.49, 42.26], [-11.71, 0.73, 41.61], [-4.99, 3.9, 41.61], [-9.69, 2.33, 40.92], [-2.97, 5.5, 40.92], [-0.96, 3.88, 40.25], [-7.68, 0.71, 40.25], [-12.37, 5.48, 39.58], [-5.65, 2.31, 39.58], [-10.32, 3.92, 38.89], [-3.6, 0.75, 38.89], [-8.29, 5.48, 38.24], [-1.57, 2.31, 38.24], [-12.97, 0.77, 37.57], [-6.25, 3.94, 37.57], [-10.95, 2.32, 36.9], [-4.23, 5.49, 36.9], [-8.94, 0.73, 36.25], [-2.21, 3.9, 36.25], [-6.91, 2.33, 35.56], [-0.19, 5.5, 35.56], [-11.58, 3.91, 34.93], [-4.94, 0.67, 34.86], [-9.67, 5.61, 34.11], [-2.94, 2.29, 34.3], [-7.6, 3.96, 33.52], [-0.83, 0.83, 33.66], [-5.55, 5.49, 32.78], [-12.18, 2.33, 32.96], [-10.37, 0.71, 31.9], [-3.5, 3.91, 32.29], [-8.17, 2.04, 31.88], [-1.39, 5.43, 31.79], [-6.35, 0.59, 30.67], [-12.67, 4.11, 31.07], [-4.25, 2.21, 30.43], [-2.25, 0.33, 29.65], [-0.81, 2.42, 29.99]], "relaxed_positions_A": [[-6.72, 3.33, 7.64], [-6.73, 6.26, 7.54], [-8.96, 6.33, 9.58], [-4.48, 3.12, 9.65], [-6.72, 3.17, 12.03], [-6.72, 0.0, 12.03], [-8.96, 6.34, 14.27], [-8.96, 3.17, 14.27], [-6.72, 3.17, 16.51], [-6.72, 0.0, 16.51], [-8.96, 0.0, 18.75], [-8.96, 3.17, 18.75], [-6.72, 3.17, 20.99], [-6.72, 6.34, 20.99], [-8.98, -0.03, 23.29], [-8.93, 3.19, 23.14], [-6.81, 3.14, 25.91], [-6.84, 0.02, 25.64], [-8.95, 0.1, 27.82], [-8.76, 3.04, 28.43], [-2.24, 3.33, 7.64], [-2.24, 6.26, 7.54], [-4.48, 6.33, 9.58], [-0.0, 3.12, 9.65], [-2.24, 3.17, 12.03], [-2.24, 0.0, 12.03], [-4.48, 6.34, 14.27], [-4.48, 3.17, 14.27], [-2.24, 3.17, 16.51], [-2.24, 0.0, 16.51], [-4.48, 0.0, 18.75], [-4.48, 3.17, 18.75], [-2.24, 3.17, 20.99], [-2.24, 6.34, 20.99], [-4.55, 0.03, 23.14], [-4.61, 3.18, 23.25], [-2.29, 3.13, 25.45], [-2.26, 0.03, 25.5], [-4.42, 6.28, 27.75], [-4.39, 3.24, 27.68], [-11.2, 3.33, 7.64], [-11.21, 6.26, 7.54], [-13.44, 6.33, 9.58], [-8.96, 3.12, 9.65], [-11.2, 3.17, 12.03], [-11.2, 0.0, 12.03], [0.0, 6.34, 14.27], [0.0, 3.17, 14.27], [-11.2, 3.17, 16.51], [-11.2, 0.0, 16.51], [0.0, 0.0, 18.75], [0.0, 3.17, 18.75], [-11.2, 3.17, 20.99], [-11.2, 6.34, 20.99], [-13.39, -0.0, 23.2], [0.11, 3.2, 23.26], [-11.15, 3.16, 25.44], [-11.09, 0.07, 25.53], [-0.18, 6.24, 27.68], [-0.03, 3.23, 27.34], [-10.66, 5.42, 55.75], [-9.12, 3.52, 56.31], [-7.36, 4.96, 54.97], [-5.04, 3.7, 54.89], [-12.14, 0.91, 54.77], [-3.28, 5.13, 53.63], [-9.98, 2.32, 54.15], [-7.93, 0.74, 53.48], [-1.04, 3.89, 53.75], [-5.87, 2.23, 52.85], [-12.61, 5.51, 52.82], [-3.77, 0.8, 52.09], [-10.59, 3.91, 52.12], [-1.67, 2.43, 51.56], [-8.54, 5.46, 51.45], [-6.51, 3.83, 50.84], [-13.24, 0.7, 50.79], [-4.51, 5.46, 50.15], [-11.23, 2.29, 50.15], [-2.47, 3.9, 49.45], [-9.19, 0.73, 49.45], [-0.43, 5.46, 48.81], [-7.16, 2.29, 48.81], [-5.12, 0.75, 48.14], [-11.84, 3.92, 48.14], [-3.1, 2.3, 47.47], [-9.82, 5.47, 47.47], [-1.08, 0.71, 46.82], [-7.8, 3.88, 46.82], [-12.5, 2.31, 46.13], [-5.78, 5.48, 46.13], [-3.76, 3.86, 45.46], [-10.49, 0.69, 45.46], [-1.73, 5.46, 44.79], [-8.45, 2.29, 44.79], [-13.13, 3.9, 44.1], [-6.41, 0.73, 44.1], [-11.1, 5.46, 43.45], [-4.38, 2.29, 43.45], [-2.34, 0.75, 42.78], [-9.06, 3.92, 42.78], [-0.32, 2.3, 42.11], [-7.04, 5.47, 42.11], [-11.74, 0.71, 41.46], [-5.02, 3.88, 41.46], [-9.72, 2.31, 40.77], [-3.0, 5.48, 40.77], [-0.98, 3.86, 40.1], [-7.71, 0.69, 40.1], [-12.4, 5.46, 39.43], [-5.67, 2.29, 39.43], [-10.35, 3.9, 38.74], [-3.63, 0.73, 38.74], [-8.32, 5.46, 38.09], [-1.6, 2.29, 38.09], [-13.0, 0.75, 37.42], [-6.28, 3.92, 37.42], [-10.98, 2.3, 36.75], [-4.26, 5.47, 36.75], [-8.96, 0.71, 36.1], [-2.24, 3.88, 36.1], [-6.94, 2.31, 35.41], [-0.22, 5.48, 35.41], [-11.57, 3.91, 34.8], [-5.01, 0.61, 34.71], [-9.64, 5.61, 33.9], [-3.02, 2.25, 34.19], [-7.66, 3.85, 33.27], [-0.85, 0.88, 33.55], [-5.66, 5.44, 32.63], [-12.17, 2.32, 32.83], [-10.41, 0.68, 31.73], [-3.54, 3.94, 32.22], [-8.27, 2.16, 31.29], [-1.41, 5.43, 31.74], [-6.33, 0.51, 30.48], [-12.69, 4.16, 31.01], [-4.26, 2.16, 30.46], [-2.25, 0.34, 29.6], [-0.86, 2.45, 30.0]], "largest_force_eV_per_A": 0.052}, "notes_on_the_results": {"warnings": ["Over the whole zone, and with spin–orbit coupling, HSE06 leaves SnTe next to no gap, so it has no band edges to line up.", "CdSnAs₂'s bare levels, and so the dipole, are those of its partly filled plane, and may be far from a real surface's. So may the line-up, where the crystals hardly bond.", "The joined cell has rearranged, moving an atom of Cd in CdSnAs₂ by 1.5 Å, and another search could end elsewhere.", "Alone, the slab of CdSnAs₂ has rearranged, moving an atom of Cd by 1.2 Å, much as in the joined cell. Its bare levels are that slab's, and the work is measured against it.", "The comparison with measurements had no search of the whole zone, and took every spin–orbit shift from r²SCAN, so it doesn't test how the edges of CdSnAs₂ are found here."], "why_null": "Values of hse06_gap_eV, bare_ionisation_energy_eV, bare_electron_affinity_eV, valence_offset_eV, conduction_offset_eV and alignment that aren't known to be sound are left out."}, "run_times": ["structure search with the learned potential PET-MAD and D3 (140 atoms): 319 s on 16 vCPUs (AMD EPYC).", "r²SCAN+rVV10 potentials and edges of a bulk crystal in our DFT code, 2 runs (2 to 8 atoms): 4 to 7 s each on 16 vCPUs (AMD EPYC).", "HSE06 band edges of a bulk crystal in our DFT code, 2 runs (2 to 8 atoms): 4 to 13 s each on 16 vCPUs (AMD EPYC).", "r²SCAN+rVV10 relaxation of a slab in our DFT code, 3 runs (60 to 140 atoms): 181 to 2,172 s each on 16 vCPUs (Intel Xeon).", "r²SCAN+rVV10 single point of a slab in our DFT code, 3 runs (60 to 140 atoms): 109 to 438 s each on 16 vCPUs (Intel Xeon).", "HSE06 band edges of SnTe, at listed points and over the zone, in our DFT code (2 atoms): 7 s on 16 vCPUs (AMD EPYC).", "HSE06 band edges of SnTe over the zone, without and with spin–orbit coupling, each started from r²SCAN, in our DFT code (2 atoms): 16 s on 16 vCPUs (Intel Xeon).", "HSE06 band edges of CdSnAs₂, at listed points and over the zone, in our DFT code (8 atoms): 20 s on 16 vCPUs (Intel Xeon).", "HSE06 band edges of CdSnAs₂ over the zone, without and with spin–orbit coupling, each started from r²SCAN, in our DFT code (8 atoms): 168 s on 16 vCPUs (Intel Xeon)."]}